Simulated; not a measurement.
{"series": "Single impacts of an atom at 25 eV on a rearranged form of amorphous Si₃N₄ with NH₂ and NH, along the normal, aimed at a point 0.1 Å from the highest Si atom", "what_changes": "the projectile", "about": "These values are gathered from the members' own records, and the series may have further members that aren't given here. A pair of members is compared in the methods that have both. The methods disagree on it if two put it in opposite orders, each by more than any stated margin, and it's otherwise too close to tell if one is within that margin. Signs are counted likewise. A percentage is null where the mean size is within the margin. Agreement between methods doesn't show that they're right.", "quantities": [{"quantity": "the share of its energy that the projectile takes away, in %", "methods_and_checks": ["Each value is from one trajectory of a neutral atom into a slab at rest, by Born–Oppenheimer dynamics in VASP in the functional that is named. It hasn't been checked against measurements. The periodic cells are small, which can change what leaves and the damage. Such cells were tested against much larger ones with Ar, on a learned potential. Where either cell lost an atom off its top, both lost as many in about 70%. The counts of broken bonds differed by 28% of their mean. Bonds are judged by distance."], "members": [{"member": "H", "note": "In r²SCAN: The H is reflected, and keeps 19.74 eV (79.0% of its energy). Nothing else leaves within 114 fs. No bond is left broken or new.", "r²SCAN": 79.0}, {"member": "He", "note": "In r²SCAN: The He is reflected, and keeps 15.22 eV (60.9% of its energy). Nothing else leaves within 257 fs. No bond is left broken or new. Its own record lists a doubt.", "r²SCAN": 60.9}, {"member": "O", "note": "In r²SCAN: The O stays, and once relaxed lies 1.4 Å beneath the host's top, bonded to 1 N (1.30 Å). Knocked off the top: H. Once relaxed, atoms of the slab that have moved by over 1 Å: 2 N and 8 H (the deepest began 3.8 Å beneath the host's top), of which 3 took a like atom's place (3 with no change of bonds, as when a group turns). The furthest move is 2.58 Å. Bonds between its remaining atoms that are broken: 1 Si–N. New ones: none. Its own record lists a doubt.", "r²SCAN": 0.0}, {"member": "Ne", "note": "In r²SCAN: The Ne is reflected, and keeps 4.08 eV (16.3% of its energy). Knocked off the top: H. Once relaxed, atoms of the slab that have moved by over 1 Å: 2 N and 3 H (the deepest began 0.5 Å beneath the host's top). The furthest move is 3.75 Å. Bonds between its remaining atoms that are broken: 2 Si–N. New ones: 1 N–N and 1 Si–N (1.43 to 1.72 Å). Its own record lists a doubt.", "r²SCAN": 16.3, "PBEsol": 15.8, "RPBE": 10.4}, {"member": "Cl", "note": "In r²SCAN: The Cl stays, and once relaxed lies level with the host's top, bonded to 1 Si (2.09 Å). Knocked off the top: H. Once relaxed, atoms of the slab that have moved by over 1 Å: 2 N and 2 H (the deepest began 1.4 Å beneath the host's top). The furthest move is 1.60 Å. Bonds between its remaining atoms that are broken: 2 Si–N. New ones: 1 Si–N (1.80 Å). Its own record lists a doubt.", "r²SCAN": 0.0}, {"member": "Ar", "note": "In r²SCAN: The Ar is reflected, and keeps 1.71 eV (6.8% of its energy). Nothing else leaves within 347 fs. Once relaxed, atoms of the slab that have moved by over 1 Å: 1 Si, 3 N and 7 H (the deepest began 2.6 Å beneath the host's top). The furthest move is 3.73 Å. Bonds between its remaining atoms that are broken: 3 Si–N and 1 N–H. New ones: 3 Si–N, 1 Si–H and 1 N–N (1.43 to 1.95 Å). Its own record lists a doubt.", "r²SCAN": 6.8}]}, {"quantity": "the projectile's greatest depth beneath the host's highest atom, in Å", "methods_and_checks": ["Each value is from one trajectory of a neutral atom into a slab at rest, by Born–Oppenheimer dynamics in VASP in the functional that is named. It hasn't been checked against measurements."], "members": [{"member": "H", "r²SCAN": 2.14}, {"member": "He", "note": "Its own record lists a doubt.", "r²SCAN": 0.16}, {"member": "O", "note": "Its own record lists a doubt.", "r²SCAN": 2.03}, {"member": "Ne", "note": "Its own record lists a doubt.", "r²SCAN": 0.01, "PBEsol": 0.08, "RPBE": -0.01}, {"member": "Cl", "note": "Its own record lists a doubt.", "r²SCAN": 0.69}, {"member": "Ar", "note": "Its own record lists a doubt.", "r²SCAN": 0.25}]}, {"quantity": "the greatest kinetic energy of any of the slab's atoms, in eV", "methods_and_checks": ["Each value is from one trajectory of a neutral atom into a slab at rest, by Born–Oppenheimer dynamics in VASP in the functional that is named. It hasn't been checked against measurements."], "members": [{"member": "H", "r²SCAN": 2.0}, {"member": "He", "note": "Its own record lists a doubt.", "r²SCAN": 4.78}, {"member": "O", "note": "Its own record lists a doubt.", "r²SCAN": 8.41}, {"member": "Ne", "note": "Its own record lists a doubt.", "r²SCAN": 11.12, "PBEsol": 11.16, "RPBE": 10.29}, {"member": "Cl", "note": "Its own record lists a doubt.", "r²SCAN": 4.97}, {"member": "Ar", "note": "Its own record lists a doubt.", "r²SCAN": 10.8}]}, {"quantity": "the potential energy at the step with the greatest force on the projectile, in eV", "methods_and_checks": ["Single points in VASP on structures from one r²SCAN trajectory for each member, counted from the slab at rest and the projectile far away. All the methods share those structures, and what an impact leaves is partly chance, so their agreement doesn't make a jump between members a trend. No such energy has been checked against a measurement."], "members": [{"member": "H", "r²SCAN": 18.69, "r²SCAN+rVV10": 18.66, "PBEsol": 18.59, "RPBE": 18.93}, {"member": "He", "note": "Its own record lists a doubt.", "r²SCAN": 10.7, "r²SCAN+rVV10": 10.68, "PBEsol": 10.2, "RPBE": 10.68}, {"member": "O", "note": "Its own record lists a doubt.", "r²SCAN": 4.8, "r²SCAN+rVV10": 4.74, "PBEsol": 3.79, "RPBE": 4.79}, {"member": "Ne", "note": "Its own record lists a doubt.", "r²SCAN": 8.71, "r²SCAN+rVV10": 8.64, "PBEsol": 8.16, "RPBE": 8.84}, {"member": "Cl", "note": "Its own record lists a doubt.", "r²SCAN": 10.83, "r²SCAN+rVV10": 10.6, "PBEsol": 10.47, "RPBE": 11.64}, {"member": "Ar", "note": "Its own record lists a doubt.", "r²SCAN": 7.67, "r²SCAN+rVV10": 7.57, "PBEsol": 7.15, "RPBE": 7.9}], "agreement": {"margin": 0.2, "all methods": {"on_each_member's_sign": {"agree": 6, "disagree": 0}, "on_each_pair's_order": {"agree": 14, "disagree": 0, "too_close_to_tell": 1}}, "r²SCAN+rVV10 against r²SCAN": {"on_each_member's_sign": {"agree": 6, "disagree": 0}, "on_each_pair's_order": {"agree": 14, "disagree": 0, "too_close_to_tell": 1}, "mean_difference": -0.085, "mean_absolute_difference_as_percent_of_the_mean_size": 0.8, "mean_absolute_difference_in_changes_between_members_as_percent_of_their_mean_size": 1.6}, "PBEsol against r²SCAN": {"on_each_member's_sign": {"agree": 6, "disagree": 0}, "on_each_pair's_order": {"agree": 14, "disagree": 0, "too_close_to_tell": 1}, "mean_difference": -0.507, "mean_absolute_difference_as_percent_of_the_mean_size": 5.0, "mean_absolute_difference_in_changes_between_members_as_percent_of_their_mean_size": 6.4}, "RPBE against r²SCAN": {"on_each_member's_sign": {"agree": 6, "disagree": 0}, "on_each_pair's_order": {"agree": 14, "disagree": 0, "too_close_to_tell": 1}, "mean_difference": 0.23, "mean_absolute_difference_as_percent_of_the_mean_size": 2.3, "mean_absolute_difference_in_changes_between_members_as_percent_of_their_mean_size": 6.2}}}, {"quantity": "the lasting energy of the relaxed slab and of all that left it, in eV", "methods_and_checks": ["Single points in VASP on structures from one r²SCAN trajectory for each member, counted from the slab at rest and the projectile far away. All the methods share those structures, and what an impact leaves is partly chance, so their agreement doesn't make a jump between members a trend. No such energy has been checked against a measurement. The periodic cells are small, which can change what leaves and the damage. Such cells were tested against much larger ones with Ar, on a learned potential. Where either cell lost an atom off its top, both lost as many in about 70%. The counts of broken bonds differed by 28% of their mean. Bonds are judged by distance."], "members": [{"member": "H", "note": "No bond is left broken or new."}, {"member": "He", "note": "No bond is left broken or new. Its own record lists a doubt."}, {"member": "O", "note": "Its own record lists a doubt.", "r²SCAN": 2.1, "r²SCAN+rVV10": 2.06, "PBEsol": 1.5, "RPBE": 1.67}, {"member": "Ne", "note": "Its own record lists a doubt.", "r²SCAN": 6.46, "r²SCAN+rVV10": 6.45, "PBEsol": 6.29, "RPBE": 6.22}, {"member": "Cl", "note": "Its own record lists a doubt.", "r²SCAN": 2.36, "r²SCAN+rVV10": 2.22, "PBEsol": 2.49, "RPBE": 2.38}, {"member": "Ar", "note": "Its own record lists a doubt.", "r²SCAN": 3.47, "r²SCAN+rVV10": 3.41, "PBEsol": 3.13, "RPBE": 3.13}], "agreement": {"margin": 0.3, "all methods": {"on_each_member's_sign": {"agree": 4, "disagree": 0}, "on_each_pair's_order": {"agree": 5, "disagree": 0, "too_close_to_tell": 1}}, "r²SCAN+rVV10 against r²SCAN": {"on_each_member's_sign": {"agree": 4, "disagree": 0}, "on_each_pair's_order": {"agree": 5, "disagree": 0, "too_close_to_tell": 1}, "mean_difference": -0.0625, "mean_absolute_difference_as_percent_of_the_mean_size": 1.7, "mean_absolute_difference_in_changes_between_members_as_percent_of_their_mean_size": 2.9}, "PBEsol against r²SCAN": {"on_each_member's_sign": {"agree": 4, "disagree": 0}, "on_each_pair's_order": {"agree": 5, "disagree": 0, "too_close_to_tell": 1}, "mean_difference": -0.245, "mean_absolute_difference_as_percent_of_the_mean_size": 8.6, "mean_absolute_difference_in_changes_between_members_as_percent_of_their_mean_size": 16.6}, "RPBE against r²SCAN": {"on_each_member's_sign": {"agree": 4, "disagree": 0}, "on_each_pair's_order": {"agree": 5, "disagree": 0, "too_close_to_tell": 1}, "mean_difference": -0.248, "mean_absolute_difference_as_percent_of_the_mean_size": 7.2, "mean_absolute_difference_in_changes_between_members_as_percent_of_their_mean_size": 10.2}}}]}